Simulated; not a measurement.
{"title": "Ordered monolayers of R–PO(OH)₂ (R = 1H,1H,2H,2H-perfluorodecyl) on bare ZrN(100)", "method": "Plane-wave PAW DFT in VASP 6.6.1, at 0 K with no vibrations. rev-vdW-DF2 relaxed the structures, and r²SCAN+rVV10, optB88-vdW and BEEF-vdW are single points on those. The three vdW-DFs use VASP's recommended PAW datasets at 500 eV, and r²SCAN+rVV10 harder ones at 600 eV. The single points have real-space projectors, a dipole correction and on a metal a finer mesh of k-points than the relaxations. Smearing is Gaussian, of 0.15 eV on a metal and otherwise 0.03, and energies are extrapolated to none. At each density, rigid molecules with extended chains were packed from random starts, the learned potential PET-MAD-S with D3 relaxed and varied the best of those, and DFT relaxed the lowest few. The free molecule is the lowest of up to four conformers, with its chain extended. A second search on the potential began from the lowest arrangements of the heads and their protons that it had found with ethyl tails. Where a layer seemed to lie too high it had a further start, which was built from a like layer with another tail or on a like face, or came from a longer search on the potential.", "known_errors": "This kind of calculation missed our marks against measured monolayers, each of which was compared at its measured density, or else at the one with the lowest energy per molecule. For 33 layers the change of work function was off by 0.5 to 0.6 eV (69 to 87%, by the functional), mostly too negative, which is about as poor as guessing one value. Only 8 of those were measured from a clean face, and there rev-vdW-DF2 was off by 0.4 eV (56%). The tilts of 22 were off by 23° (109%), mostly too large. The thicknesses of 13 were off by 18%, and the densities of 18 by 19%, both mostly too small. The energies are unchecked. A second, harder search of 55 random layers found a packing over 0.1 eV lower for 3 of them, by up to 0.3 eV (16%). It moved their changes of work function, which depend strongly on the packing, by about 0.14 eV (12%) on average, and by up to 1.6 eV. Finer k-points moved 16 layers' energies by at most 0.02 eV (0.3% on average). The layer is a perfect crystal with at most three molecules in its cell, on a flat face. So small a cell can space the heads unevenly, which overstates a layer's crowding. A real layer has disordered chains, domains and pinholes, and may rebuild the face, as thiolates do on Cu, Ag and Au by binding adatoms. The search started from the stated form of the head, with acidic protons free to move, so another form may be lower. No barrier to forming the layer, or to its falling apart, was calculated. The energies leave out the entropy that a gas loses on binding, and any solvent, so they don't by themselves say which density forms. ", "face": {"name": "bare ZrN(100)", "made": "The slab was cut from the bulk crystal, with 4 atomic layers. The lowest 2 are held at the bulk's places. It keeps the lattice constants of r²SCAN+rVV10, and was relaxed again in each layer's own cell.", "known_error": "This slab is thin: with four more planes, one layer's change of work function went from 0.13 to 0.28 eV, and the energy moved by at most 0.05 eV (4%)."}, "molecule": {"formula": "C₁₀H₆F₁₇O₃P", "smiles": "OP(=O)(O)CCC(F)(F)C(F)(F)C(F)(F)C(F)(F)C(F)(F)C(F)(F)C(F)(F)C(F)(F)F", "R": "1H,1H,2H,2H-perfluorodecyl"}, "equation": "R–PO(OH)₂ → RPO₃H* + ½ H₂", "notation": "* marks what is on the face, and a negative energy is downhill from the clean face and the gas. A tilt is from the face's normal, and the thickness runs from the clean face's highest atom to each molecule's highest, both other than H, and is averaged over the cell's molecules. The change of work function is that of the vacuum level over the face, against that under the slab.", "layers": [{"molecules_per_nm²": 3.82, "area_per_molecule_Å²": 26.2, "molecules_in_the_cell": 2, "k_points": "6×6", "energy_of_the_equation_per_molecule_eV": {"rev-vdW-DF2": -4.44, "r²SCAN+rVV10": -4.96, "optB88-vdW": -5.17, "BEEF-vdW": -4.32}, "energy_per_area_in_rev-vdW-DF2_eV_per_nm²": -16.9, "change_of_work_function_eV": {"rev-vdW-DF2": 2.19, "r²SCAN+rVV10": 2.35, "optB88-vdW": 2.27, "BEEF-vdW": 2.32}, "work_function_of_the_clean_slab_eV": {"rev-vdW-DF2": 2.73, "r²SCAN+rVV10": 2.29, "optB88-vdW": 2.7, "BEEF-vdW": 2.7}, "tilt_of_each_tail_degrees": [18, 19], "thickness_Å": 16.5, "gauche_bonds_within_the_cell's_tails": 0, "each_molecule's_bonds_to_the_face_Å": ["O–Zr 2.17, O–Zr 2.25", "O–Zr 2.18, O–Zr 2.24"], "packings_relaxed_with_the_potential": 236, "DFT's_other_packings_above_it_eV_per_molecule": [0.04, 0.05]}, {"molecules_per_nm²": 3.18, "area_per_molecule_Å²": 31.4, "molecules_in_the_cell": 2, "k_points": "6×4", "energy_of_the_equation_per_molecule_eV": {"rev-vdW-DF2": -4.33, "r²SCAN+rVV10": -4.8, "optB88-vdW": -5.03, "BEEF-vdW": -4.32}, "energy_per_area_in_rev-vdW-DF2_eV_per_nm²": -13.8, "change_of_work_function_eV": {"rev-vdW-DF2": 1.13, "r²SCAN+rVV10": 1.24, "optB88-vdW": 1.19, "BEEF-vdW": 1.25}, "work_function_of_the_clean_slab_eV": {"rev-vdW-DF2": 2.74, "r²SCAN+rVV10": 2.3, "optB88-vdW": 2.71, "BEEF-vdW": 2.71}, "tilt_of_each_tail_degrees": [36, 36], "thickness_Å": 14.8, "gauche_bonds_within_the_cell's_tails": 0, "each_molecule's_bonds_to_the_face_Å": ["O–Zr 2.21, O–Zr 2.29", "O–Zr 2.17, O–Zr 2.20"], "packings_relaxed_with_the_potential": 234, "DFT's_other_packings_above_it_eV_per_molecule": [0.07, 0.12, 0.18]}, {"molecules_per_nm²": 2.73, "area_per_molecule_Å²": 36.7, "molecules_in_the_cell": 2, "k_points": "4×6", "energy_of_the_equation_per_molecule_eV": {"rev-vdW-DF2": -4.41, "r²SCAN+rVV10": -4.88, "optB88-vdW": -5.06, "BEEF-vdW": -4.32}, "energy_per_area_in_rev-vdW-DF2_eV_per_nm²": -12.0, "change_of_work_function_eV": {"rev-vdW-DF2": 1.26, "r²SCAN+rVV10": 1.38, "optB88-vdW": 1.31, "BEEF-vdW": 1.36}, "work_function_of_the_clean_slab_eV": {"rev-vdW-DF2": 2.73, "r²SCAN+rVV10": 2.29, "optB88-vdW": 2.71, "BEEF-vdW": 2.71}, "tilt_of_each_tail_degrees": [48, 45], "thickness_Å": 13.4, "gauche_bonds_within_the_cell's_tails": 0, "each_molecule's_bonds_to_the_face_Å": ["O–Zr 2.19, O–Zr 2.25", "O–Zr 2.18, O–Zr 2.27"], "packings_relaxed_with_the_potential": 236, "DFT's_other_packings_above_it_eV_per_molecule": [0.07, 0.21, 0.21, 0.26]}], "between_the_densities": {"molecules_per_nm²_with_the_lowest_energy_per_molecule": {"rev-vdW-DF2": 3.82, "r²SCAN+rVV10": 3.82, "optB88-vdW": 3.82, "BEEF-vdW": 3.18}, "one_density_is_within_0.05_eV_of_the_lowest_in_every_method": true, "energy_of_each_added_molecule_eV": {"from 2.73 to 3.18 per nm²": {"rev-vdW-DF2": -3.9, "r²SCAN+rVV10": -4.3, "optB88-vdW": -4.8, "BEEF-vdW": -4.4}, "from 3.18 to 3.82 per nm²": {"rev-vdW-DF2": -5.0, "r²SCAN+rVV10": -5.8, "optB88-vdW": -5.9, "BEEF-vdW": -4.3}}, "note": "An added molecule's energy is a small difference between two layers, which magnifies their errors several times."}, "structure_of_one_layer": {"molecules_per_nm²": 3.18, "cell_Å": [[5.386, -3.591, 0.0], [5.386, 8.079, 0.0], [0.0, 0.0, 42.0]], "atoms_Å": ["Zr 8.53 4.04 1.00 held", "N 0.00 0.00 1.00 held", "Zr 0.00 0.00 3.29 held", "N 2.24 0.45 3.29 held", "Zr 2.25 0.45 5.59", "N 4.48 0.89 5.65", "Zr 4.50 0.91 7.92", "N 5.84 5.82 7.90", "Zr 4.94 -1.35 1.00 held", "N 1.80 2.69 1.00 held", "Zr 1.80 2.69 3.29 held", "N 4.04 3.14 3.29 held", "Zr 4.03 3.13 5.57", "N 6.28 3.59 5.61", "Zr 6.28 3.59 7.77", "N 2.24 0.43 7.85", "Zr 6.73 1.35 1.00 held", "N 3.59 5.39 1.00 held", "Zr 3.59 5.39 3.29 held", "N 5.83 5.83 3.29 held", "Zr 5.85 5.85 5.58", "N 2.70 -1.79 5.65", "Zr 2.69 -1.80 7.94", "N 4.04 3.16 7.83", "Zr 5.83 5.83 1.00 held", "N 2.69 -1.80 1.00 held", "Zr 2.69 -1.80 3.29 held", "N 4.94 -1.35 3.29 held", "Zr 4.94 -1.35 5.59", "N 1.79 2.68 5.64", "Zr 1.80 2.71 7.89", "N 8.51 4.02 7.83", "Zr 2.24 0.45 1.00 held", "N 4.49 0.90 1.00 held", "Zr 4.49 0.90 3.29 held", "N 6.73 1.35 3.29 held", "Zr 6.72 1.33 5.59", "N 3.59 5.39 5.61", "Zr 3.59 5.39 7.77", "N 4.95 -1.33 7.86", "Zr 4.04 3.14 1.00 held", "N 6.28 3.59 1.00 held", "Zr 6.28 3.59 3.29 held", "N 8.53 4.04 3.29 held", "Zr 8.54 4.06 5.57", "N 0.00 0.01 5.64", "Zr 0.00 -0.02 7.91", "N 6.74 1.35 7.91", "O 4.30 1.28 10.09", "P 3.35 2.19 10.85", "O 2.03 2.57 10.16", "O 4.20 3.53 11.17", "C 2.95 1.44 12.44", "C 4.20 1.05 13.24", "C 3.80 0.23 14.45", "F 3.01 -0.83 14.06", "F 3.04 1.00 15.32", "C 5.00 -0.37 15.26", "F 5.51 -1.42 14.53", "F 5.98 0.58 15.37", "C 4.62 -0.87 16.69", "F 3.46 -1.60 16.60", "F 4.39 0.22 17.48", "C 5.71 -1.78 17.37", "F 5.77 -2.95 16.66", "F 6.91 -1.14 17.29", "C 5.43 -2.13 18.87", "F 5.40 -0.97 19.58", "F 4.21 -2.73 18.95", "C 6.50 -3.06 19.54", "F 7.68 -2.38 19.62", "F 6.69 -4.18 18.77", "C 6.11 -3.54 20.98", "F 5.71 -2.47 21.73", "F 5.07 -4.42 20.89", "C 7.26 -4.25 21.77", "F 7.78 -5.27 21.04", "F 8.25 -3.38 22.08", "F 6.75 -4.75 22.91", "H 3.75 4.16 11.77", "H 2.36 0.54 12.19", "H 2.30 2.12 13.01", "H 4.75 1.94 13.59", "H 4.87 0.43 12.62", "O 5.08 -3.57 10.05", "P 4.17 -2.63 10.85", "O 3.00 -1.99 10.11", "O 5.10 -1.53 11.54", "C 3.47 -3.58 12.22", "C 4.55 -4.36 12.98", "C 3.95 -5.29 14.01", "F 3.19 -6.29 13.38", "F 3.08 -4.62 14.83", "C 5.02 -6.01 14.89", "F 5.57 -7.03 14.14", "F 6.01 -5.12 15.17", "C 4.51 -6.59 16.26", "F 3.38 -7.32 16.02", "F 4.20 -5.54 17.07", "C 5.56 -7.52 16.97", "F 5.59 -8.70 16.28", "F 6.79 -6.94 16.91", "C 5.25 -7.84 18.48", "F 5.18 -6.67 19.17", "F 4.03 -8.46 18.54", "C 6.33 -8.74 19.19", "F 7.47 -8.00 19.34", "F 6.61 -9.82 18.41", "C 5.89 -9.26 20.60", "F 5.41 -8.21 21.34", "F 4.90 -10.17 20.44", "C 7.03 -9.94 21.43", "F 7.67 -10.88 20.69", "F 7.93 -9.02 21.85", "F 6.48 -10.53 22.51", "H 5.91 -1.31 10.99", "H 2.73 -4.26 11.76", "H 2.93 -2.90 12.89", "H 5.23 -3.67 13.50", "H 5.17 -4.97 12.29"]}, "run_times": ["rev-vdW-DF2 relaxation of a molecule in VASP, with the learned potential PET-MAD-S choosing the steps, 3 runs (37 atoms): 749 to 2,086 s each on 32 vCPUs (AMD EPYC).", "single points of a molecule in VASP, in rev-vdW-DF2, optB88-vdW, BEEF-vdW (37 atoms): 1,159 s on 32 vCPUs (AMD EPYC).", "single points of a molecule in VASP, in r²SCAN+rVV10 (37 atoms): 684 s on 32 vCPUs (AMD EPYC).", "rev-vdW-DF2 relaxation of a molecule in VASP, with the learned potential PET-MAD-S choosing the steps (2 atoms): 160 s on 8 vCPUs (AMD EPYC).", "single points of a molecule in VASP, in rev-vdW-DF2, optB88-vdW, BEEF-vdW (2 atoms): 206 s on 8 vCPUs (AMD EPYC).", "single points of a molecule in VASP, in r²SCAN+rVV10 (2 atoms): 183 s on 8 vCPUs (AMD EPYC).", "search over packings with the learned potential PET-MAD-S and D3, 18 runs (64 to 128 atoms): 279 to 767 s each on 32 vCPUs (AMD EPYC, Intel Xeon).", "rev-vdW-DF2 relaxation in VASP, with the learned potential PET-MAD-S choosing the steps, 14 runs (56 to 128 atoms): 839 to 11,511 s each on 32 vCPUs (AMD EPYC, Intel Xeon).", "rev-vdW-DF2 relaxation in VASP, with the learned potential PET-MAD-S choosing the steps, 6 runs (40 to 48 atoms): 1,027 to 2,419 s each on 16 vCPUs (AMD EPYC, Intel Xeon).", "single points in VASP, in rev-vdW-DF2, optB88-vdW, BEEF-vdW, 6 runs (56 to 128 atoms): 2,893 to 7,554 s each on 32 vCPUs (AMD EPYC).", "single points in VASP, in r²SCAN+rVV10, 6 runs (40 to 128 atoms): 3,778 to 12,521 s each on 32 vCPUs (AMD EPYC).", "single points in VASP, in rev-vdW-DF2, with spin, 3 runs (112 to 128 atoms): 1,845 to 3,396 s each on 32 vCPUs (AMD EPYC).", "single points in VASP, in rev-vdW-DF2, optB88-vdW, BEEF-vdW, 4 runs (40 to 48 atoms): 3,161 to 4,111 s each on 16 vCPUs (AMD EPYC, Intel Xeon)."]}